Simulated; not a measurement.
{"material": "P4₂/mnm TiO₂(110) on P6₃/mmc MoSe₂(0001)", "family": "junctions of semiconductors and insulators", "design": {"substrate": "MoSe2", "film": "TiO2", "fit": 1}, "method": "One abrupt interface between two stoichiometric slabs in vacuum, at 0 K, with the film strained to the substrate. Indices are on the axes of each space group's standard setting. Each crystal was relaxed beforehand in r²SCAN+rVV10 in VASP. The learned potential PET-MAD ranked its faces and endings, and with D3 chose the arrangement, and but for magnetic metals and some other magnets set the film's thinning and inner displacements and each slab's far face, which DFT holds as they are. r²SCAN+rVV10 in our DFT code (PAW, 480 eV, dipole correction) relaxed up to 6 Å on each side of the interface, and the same atoms of each slab alone, for up to three pairs of endings. The values are those of the pair with the highest work of separation less the cost of its two cuts, which is the potential's less what the bare slabs gain in DFT. Band edges are those of the unstrained bulk crystals in HSE06, plus any spin–orbit shift from r²SCAN in VASP, lined up by the atoms' potentials in each slab's middle, and followed to the interface along any field there.", "check_against_measurements": {"summary": "The valence offsets were compared with published measurements on 103 pairs, whatever face was measured, and the conduction offsets on 40, many of them derived from measured gaps. They were 0.91 and 0.93 eV off (root mean square). Half of the valence offsets were within 0.38 eV, but 19 missed by over 1 eV, and the worst by 3.9 eV. Sorted afterwards, those with a face that is said to be made neutral by a partly filled plane, or with a warning of a field, did no better than predicting no change, and those with a gap of over 6 eV were about 1.2 eV off. The work and the dipole are unchecked. About a fifth of the library was added after this comparison: most of its magnets, ordered alloys and semimetals, every crystal of over 24 atoms, and those with Pr, Nd or a noble gas.", "properties": {"valence offset": {"bar": "missed, with a mean error in a change of 0.92 eV, against a bar of 0.35 and 1.76 for predicting no change", "least_change_taken_as_resolved": "0.95 eV"}, "conduction offset": {"bar": "missed, with a mean error in a change of 0.70 eV, against a bar of 0.35 and 1.42 for predicting no change", "least_change_taken_as_resolved": "0.95 eV"}}}, "warnings": ["Nothing tests how far the two crystals would react in time, or whether this interface could be grown. Other faces, endings or oxygen contents can give very different values."], "caution": "Some of these results are doubtful; see the notes after them.", "substrate": {"formula": "MoSe2", "space_group": "P6_3/mmc", "lattice_lengths_A": [3.31, 3.31, 13.126], "face": "(0001)", "cells_in_the_ending": 1, "outer_planes_before_relaxing": "Se, Mo at 1.7 Å", "on_the_relaxed_bare_face": "each element's outermost atom lies at a depth of 0.0 Å for Se and 1.7 Å for Mo", "hse06_gap_eV": 1.4, "r2scan_rvv10_gap_without_spin_orbit_coupling_eV": 1.0, "spin_orbit_coupling_included": true, "bare_ionisation_energy_eV": 5.39, "bare_electron_affinity_eV": 3.99}, "film": {"formula": "TiO2", "space_group": "P4_2/mnm", "lattice_lengths_A": [4.587, 4.587, 2.957], "face": "(110)", "cells_in_the_ending": 1, "outer_planes_before_relaxing": "O, Ti₂O₂ at 1.3 Å, O at 2.5 Å", "on_the_relaxed_bare_face": "each element's outermost atom lies at a depth of 0.0 Å for O and 1.1 Å for Ti", "note": "The lattice lengths are the unstrained crystal's, and the bare levels the strained film's.", "hse06_gap_eV": 3.37, "r2scan_rvv10_gap_without_spin_orbit_coupling_eV": 2.21, "spin_orbit_coupling_included": false, "bare_ionisation_energy_eV": 8.11, "bare_electron_affinity_eV": 4.74}, "fit": "2 cells of TiO₂(110) on 4 of MoSe₂(0001), with [001] along [1-100], in 38.0 Å² and 120 atoms; the film is strained by +2.0% and −3.1% in the plane and +1.2% along its normal", "values": {"valence_offset_eV": -2.45, "conduction_offset_eV": -0.48, "work_of_separation_J_per_m2": 0.32, "shortest_distance_across_A": 3.1, "interface_dipole_eV": 0.26, "alignment": "staggered (type II), with the lower conduction edge in TiO₂ and the higher valence edge in MoSe₂"}, "standard_errors": {}, "definitions": {"valence_offset_eV": "The film's valence edge less the substrate's.", "conduction_offset_eV": "The film's conduction edge less the substrate's.", "work_of_separation_J_per_m2": "The energy to part the interface into two relaxed slabs, with the film still strained.", "shortest_distance_across_A": "The shortest distance between an atom of the substrate and one of the film.", "interface_dipole_eV": "How far joining raises the film's levels against the substrate's, from where a common vacuum level puts them."}, "search": ["the learned potential PET-MAD, with D3's dispersion, relaxed 32 placings, and has a work of separation of 0.53 J/m² for this one", "MoSe₂ ends, before relaxing and in one cell of its face, in Se, Mo at 1.7 Å", "TiO₂ ends, before relaxing and in one cell of its face, in O, Ti₂O₂ at 1.3 Å, O at 2.5 Å"], "other_endings": [], "bonding": "shortest distance across 3.10 Å (O–Se, the film's atom first); contacts within 1.17 times their covalent radii and 0.7 Å of both atoms' shortest: none", "structure": {"cell_A": [[0.0, 5.733, 0.0], [-6.62, 0.0, 0.0], [0.0, 0.0, 57.6]], "symbols": "Se Mo Se Se Mo Se Se Mo Se Se Mo Se Se Mo Se Se Mo Se Se Mo Se Se Mo Se Se Mo Se Se Mo Se Se Mo Se Se Mo Se Se Mo Se Se Mo Se Se Mo Se Se Mo Se O Ti Ti O O O O Ti Ti O O O O Ti Ti O O O O Ti Ti O O O O Ti Ti O O O O Ti Ti O O O O Ti Ti O O O O Ti Ti O O O O Ti Ti O O O O Ti Ti O O O O Ti Ti O O O O Ti Ti O O O", "substrate_atoms": 48, "positions_from_the_learned_potential_A": [[-1.65, 0.96, 6.58], [-3.31, 1.91, 8.23], [-1.65, 0.95, 9.88], [-3.31, 1.91, 13.17], [-1.66, 0.96, 14.83], [-3.31, 1.91, 16.48], [-1.66, 0.96, 19.73], [-3.31, 1.91, 21.39], [-1.66, 0.96, 23.05], [-3.3, 0.04, 26.26], [-1.64, 4.82, 27.91], [-3.3, 0.04, 29.55], [-3.31, 3.82, 6.58], [-4.96, 4.78, 8.23], [-3.31, 3.82, 9.88], [-4.96, 4.78, 13.17], [-3.31, 3.82, 14.83], [-4.96, 4.78, 16.48], [-3.31, 3.82, 19.73], [-4.96, 4.78, 21.39], [-3.31, 3.82, 23.05], [-4.96, 2.91, 26.26], [-3.31, 1.96, 27.91], [-4.97, 2.91, 29.55], [-4.96, 0.96, 6.58], [-6.62, 1.91, 8.23], [-4.96, 0.95, 9.88], [0.0, 1.91, 13.17], [-4.96, 0.96, 14.83], [0.0, 1.91, 16.48], [-4.96, 0.96, 19.73], [0.0, 1.91, 21.39], [-4.96, 0.96, 23.05], [-6.61, 0.05, 26.26], [-4.96, 4.82, 27.91], [-6.61, 0.04, 29.58], [-6.62, 3.82, 6.58], [-1.65, 4.78, 8.23], [-6.62, 3.82, 9.88], [-1.66, 4.78, 13.17], [0.0, 3.82, 14.83], [-1.66, 4.78, 16.48], [0.0, 3.82, 19.73], [-1.66, 4.78, 21.39], [0.0, 3.82, 23.05], [-1.65, 2.91, 26.26], [-6.62, 1.95, 27.91], [-1.66, 2.91, 29.58], [-0.81, 1.43, 51.02], [-4.13, 1.43, 49.55], [-0.83, 2.86, 49.92], [-5.37, 2.86, 49.87], [-2.88, 2.87, 49.88], [-0.81, 1.44, 48.45], [-4.11, 1.44, 47.74], [-0.71, 1.44, 46.58], [-3.97, 2.87, 46.38], [-2.12, 2.87, 46.47], [-6.1, 2.87, 46.48], [-4.12, 1.44, 45.18], [-0.81, 1.44, 44.47], [-4.12, 1.44, 43.19], [-0.81, 2.87, 43.19], [-5.41, 2.86, 43.19], [-2.82, 2.87, 43.18], [-0.81, 1.44, 41.9], [-4.12, 1.44, 41.19], [-0.81, 1.44, 39.9], [-4.12, 2.87, 39.9], [-2.1, 2.86, 39.9], [-6.13, 2.87, 39.9], [-4.12, 1.44, 38.62], [-0.81, 1.44, 37.9], [-4.02, 1.44, 36.55], [-0.67, 2.87, 36.71], [-5.43, 2.87, 36.63], [-2.79, 2.87, 36.62], [-0.8, 1.44, 35.35], [-4.13, 1.43, 34.65], [-0.81, 1.43, 33.54], [-4.14, 2.87, 33.22], [-2.07, 2.86, 33.22], [-6.2, 2.87, 33.18], [-4.13, 1.44, 32.09], [-0.81, 4.3, 51.02], [-4.13, 4.3, 49.55], [-0.83, 5.73, 49.92], [-5.37, 5.73, 49.87], [-2.88, 5.73, 49.88], [-0.81, 4.3, 48.45], [-4.11, 4.3, 47.74], [-0.71, 4.31, 46.58], [-3.97, 0.0, 46.38], [-2.12, 0.0, 46.47], [-6.1, 0.0, 46.48], [-4.12, 4.3, 45.18], [-0.81, 4.3, 44.47], [-4.12, 4.3, 43.19], [-0.81, 0.0, 43.19], [-5.41, 5.73, 43.19], [-2.82, 0.01, 43.18], [-0.81, 4.3, 41.9], [-4.12, 4.3, 41.19], [-0.81, 4.3, 39.9], [-4.12, 0.0, 39.9], [-2.1, 5.73, 39.9], [-6.13, 0.01, 39.9], [-4.12, 4.3, 38.62], [-0.81, 4.3, 37.9], [-4.03, 4.31, 36.55], [-0.67, 0.0, 36.71], [-5.43, 5.73, 36.63], [-2.79, 0.0, 36.61], [-0.8, 4.3, 35.35], [-4.13, 4.3, 34.65], [-0.83, 4.3, 33.54], [-4.14, 0.01, 33.22], [-2.06, 0.0, 33.2], [-6.19, 5.73, 33.2], [-4.12, 4.3, 32.09]], "relaxed_positions_A": [[-1.65, 0.96, 6.58], [-3.31, 1.91, 8.23], [-1.65, 0.95, 9.88], [-3.31, 1.91, 13.17], [-1.66, 0.96, 14.83], [-3.31, 1.91, 16.48], [-1.66, 0.96, 19.73], [-3.31, 1.91, 21.39], [-1.66, 0.96, 23.05], [-3.3, 0.01, 26.27], [-1.65, 4.78, 27.92], [-3.3, 0.01, 29.56], [-3.31, 3.82, 6.58], [-4.96, 4.78, 8.23], [-3.31, 3.82, 9.88], [-4.96, 4.78, 13.17], [-3.31, 3.82, 14.83], [-4.96, 4.78, 16.48], [-3.31, 3.82, 19.73], [-4.96, 4.78, 21.39], [-3.31, 3.82, 23.05], [-4.97, 2.87, 26.27], [-3.31, 1.92, 27.92], [-4.97, 2.87, 29.57], [-4.96, 0.96, 6.58], [-6.62, 1.91, 8.23], [-4.96, 0.95, 9.88], [0.0, 1.91, 13.17], [-4.96, 0.96, 14.83], [0.0, 1.91, 16.48], [-4.96, 0.96, 19.73], [0.0, 1.91, 21.39], [-4.96, 0.96, 23.05], [-6.62, 0.01, 26.27], [-4.96, 4.78, 27.92], [-6.61, 0.0, 29.59], [-6.62, 3.82, 6.58], [-1.65, 4.78, 8.23], [-6.62, 3.82, 9.88], [-1.66, 4.78, 13.17], [0.0, 3.82, 14.83], [-1.66, 4.78, 16.48], [0.0, 3.82, 19.73], [-1.66, 4.78, 21.39], [0.0, 3.82, 23.05], [-1.65, 2.87, 26.27], [-6.62, 1.92, 27.93], [-1.66, 2.87, 29.59], [-0.81, 1.43, 51.12], [-4.13, 1.43, 49.64], [-0.83, 2.86, 50.01], [-5.37, 2.87, 49.97], [-2.88, 2.87, 49.98], [-0.81, 1.44, 48.55], [-4.11, 1.44, 47.83], [-0.71, 1.44, 46.68], [-3.97, 2.87, 46.48], [-2.12, 2.87, 46.56], [-6.1, 2.87, 46.57], [-4.12, 1.44, 45.28], [-0.81, 1.44, 44.56], [-4.12, 1.44, 43.28], [-0.81, 2.87, 43.28], [-5.41, 2.87, 43.28], [-2.82, 2.88, 43.28], [-0.81, 1.44, 41.99], [-4.12, 1.44, 41.28], [-0.81, 1.44, 40.0], [-4.12, 2.87, 40.0], [-2.1, 2.87, 40.0], [-6.13, 2.88, 39.99], [-4.12, 1.44, 38.71], [-0.81, 1.44, 38.0], [-4.03, 1.44, 36.63], [-0.68, 2.87, 36.79], [-5.43, 2.87, 36.73], [-2.8, 2.87, 36.71], [-0.8, 1.44, 35.43], [-4.12, 1.44, 34.75], [-0.81, 1.44, 33.6], [-4.13, 2.87, 33.3], [-2.06, 2.87, 33.31], [-6.2, 2.87, 33.27], [-4.13, 1.44, 32.19], [-0.81, 4.3, 51.12], [-4.13, 4.3, 49.64], [-0.83, 5.73, 50.01], [-5.37, 5.73, 49.97], [-2.88, 5.73, 49.98], [-0.81, 4.3, 48.55], [-4.11, 4.3, 47.83], [-0.71, 4.31, 46.68], [-3.97, 0.0, 46.48], [-2.12, 0.0, 46.56], [-6.1, 0.0, 46.57], [-4.12, 4.3, 45.28], [-0.81, 4.3, 44.56], [-4.12, 4.3, 43.28], [-0.81, 0.0, 43.28], [-5.41, 5.73, 43.28], [-2.82, 0.01, 43.28], [-0.81, 4.3, 41.99], [-4.12, 4.3, 41.28], [-0.81, 4.3, 40.0], [-4.12, 0.0, 40.0], [-2.1, 5.73, 40.0], [-6.13, 0.01, 39.99], [-4.12, 4.3, 38.71], [-0.81, 4.3, 38.0], [-4.03, 4.31, 36.63], [-0.68, 0.0, 36.79], [-5.43, 5.74, 36.73], [-2.8, 0.0, 36.71], [-0.81, 4.3, 35.43], [-4.12, 4.3, 34.75], [-0.83, 4.3, 33.6], [-4.14, 0.01, 33.3], [-2.06, 0.01, 33.28], [-6.19, 5.74, 33.3], [-4.12, 4.3, 32.19]], "largest_force_eV_per_A": 0.057}, "notes_on_the_results": {"warnings": ["In the slab of TiO₂, the elements' potentials have shifted from the bulk's by amounts that differ by 0.29 eV, and their mean places its edges.", "The joined cell has rearranged, moving an atom of Se in MoSe₂ by 1.9 Å, and another search could end elsewhere.", "Alone, the slab of MoSe₂ has rearranged, moving an atom of Se by 1.9 Å, much as in the joined cell. Its bare levels are that slab's, and the work is measured against it."]}, "run_times": ["structure search with the learned potential PET-MAD and D3 (120 atoms): 221 s on 16 vCPUs (AMD EPYC).", "r²SCAN+rVV10 potentials and edges of a bulk crystal in our DFT code, 2 runs (6 atoms): 4 to 5 s each on 16 vCPUs (AMD EPYC).", "HSE06 band edges of a bulk crystal in our DFT code, 2 runs (6 atoms): 6 to 9 s each on 16 vCPUs (AMD EPYC).", "r²SCAN+rVV10 relaxation of a slab in our DFT code, 3 runs (48 to 120 atoms): 53 to 637 s each on 16 vCPUs (AMD EPYC, Intel Xeon).", "r²SCAN+rVV10 single point of a slab in our DFT code, 3 runs (48 to 120 atoms): 27 to 146 s each on 16 vCPUs (AMD EPYC)."]}